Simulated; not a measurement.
{"formula": "La6Mg23Ir", "space_group": "Fm-3m", "property": "orbital make-up of the electronic states", "method": {"name": "r²SCAN, with Löwdin's projections of the states", "program": "our DFT code", "known_error": "In our tests on 61 crystals, our DFT code and VASP agreed within 0.05 eV on a centre and 1 point on a share nine times in ten, but another choice of orbitals often changes a share by 10 to 60% of itself, and typically moves a centre by 0.1 eV, or by 0.3 for an early metal's d and 0.7 for a metal's p."}, "notes": ["Our DFT code projects the states on free atoms' orbitals, made orthogonal by Löwdin's method, and our own script averages over energy, so counts and shares are approximate.", "A shell's centre is the mean energy of the middle 80% of its filled states, over all its element's atoms, and its marks are the means around their 10% and 90% points. Its count includes its share of the bonds, so a formally empty shell has one too.", "Energies are from the Fermi level, and states are counted down to −12 eV, or −17 for La 5d. A shell may have gaps between its marks, so its centre is a mean and needn't be a level. Weight in a distant band can pull a mark far out, and the centre too.", "Densities of states are of both spins, and are converged to about 5%, except beside narrow peaks and in dips. Those at the Fermi level are averaged over about 0.1 eV, so beside a steep edge they take in its tail.", "The d shell of La is wide enough to take in part of the neighbours' states, so its weight in the filled states and at the Fermi level can be too high.", "The f shell of La is empty in the free atom, so its count is mixed in from other states, and its weight in the filled states and at the Fermi level depends much on the projection.", "These states are calculated without spin–orbit coupling, which would split Ir 5d."], "caution": "Some of these results are doubtful; see the notes after them.", "structure": {"cell": {"a": 14.648}, "sites": [["La", "24e", 0.3024, 0, 0], ["Mg", "4a", 0, 0, 0], ["Mg", "24d", 0, 0.25, 0.25], ["Mg", "32f", 0.1215, 0.1215, 0.1215], ["Mg", "32f", 0.3263, 0.3263, 0.3263], ["Ir", "4b", 0.5, 0.5, 0.5]], "relaxed_in": "r²SCAN", "starting_structure": "a guess, made by putting other elements into another crystal's structure, and relaxing or resizing it with learned potentials"}, "values": {"filled_shells": {"La 5d": {"electrons_per_atom": 2.7, "centre_eV": -1.5, "lower_mark_eV": -3.4, "upper_mark_eV": -0.2}, "La 4f": {"electrons_per_atom": 0.1, "centre_eV": -1.45, "lower_mark_eV": -3.2, "upper_mark_eV": -0.1}, "Ir 5d": {"electrons_per_atom": 7.9, "centre_eV": -3.0, "lower_mark_eV": -3.2, "upper_mark_eV": -2.5}}, "states_at_the_fermi_level_per_eV_per_atom": 0.86, "mean_states_per_eV_per_atom_in_ranges_from_the_fermi_level": {"−1.5 to 0 eV": 0.56, "−0.3 to 0 eV": 0.63, "0 to 0.3 eV": 0.73, "0 to 1.5 eV": 0.67}, "shares_at_the_fermi_level_percent": {"La 5d": 50, "La 4f": 3, "Ir 5d": 1, "the rest": 46}, "states_at_the_fermi_level_per_eV_per_atom_of_its_element": {"La 5d": 2.16, "La 4f": 0.14, "Ir 5d": 0.25}}, "ground_state": {"method": "r²SCAN", "program": "our DFT code", "energy_above_hull_meV_per_atom": 0, "magnetic_order": "none"}, "notes_on_the_results": {"notes": ["Within 1.5 eV of the Fermi level the density of states, per eV and atom and averaged over about 0.1 eV, is highest (0.86) at the Fermi level. Within 1.5 eV of the Fermi level it is lowest (0.36) at −1.25 eV.", "The rest of the states lies in shells that aren't named, such as most elements' outer s, or in no orbital, as between the atoms. At the Fermi level it is so large that the named shells are a poor description. Most metals' empty p shells aren't projected on, so their neighbours' counts and shares take in part of that weight."]}, "run_times": {"this_property": ["Our DFT code, r²SCAN single point with density of states (30 atoms, 5×5×5 k-mesh, 8×8×8 k-mesh for the density of states): 62 s on 16 vCPUs (Intel Xeon)."]}}